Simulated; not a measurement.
{"series": "Adsorption of the chlorosilanes on AlN(10-10), with one F on each top Al and one H on each top N", "what_changes": "the number of Cl", "about": "These values are gathered from the members' own records, and the series may have further members that aren't given here. A pair of members is compared in the methods that have both. The methods disagree on it if two put it in opposite orders, each by more than any stated margin, and it's otherwise too close to tell if one is within that margin. Signs are counted likewise. A percentage is null where the mean size is within the margin. Agreement between methods doesn't show that they're right.", "quantities": [{"quantity": "adsorption energy, in eV", "methods_and_checks": ["Plane-wave PAW DFT, with one adsorbate in a periodic slab's cell. A learned potential proposed the poses, r²SCAN+rVV10 relaxed the best, and the other functionals took its lowest structure, which they relaxed again on metals and left as it was elsewhere, so another form may be lower in them. Each value is for the lowest structure found in which the adsorbate stays whole, counted from the clean slab and the free adsorbate, and is negative for binding. A member that reacted in every start, or in effect in its lowest structure, is missing. Reactions weren't searched for and no barrier was calculated, so a member with no remark on a lower product may be only metastable too. Members can also differ in their cell, as each one's coverage shows, and unlike surfaces in their slab's thickness and in how fully they're ended."], "members": [{"member": "SiH4", "note": "1.1 per nm²; no bond to the surface; its class is unchecked against measurements", "r²SCAN+rVV10": -0.3, "rev-vdW-DF2": -0.27, "RPBE-D3": -0.28, "HSE06-D3": -0.35, "ωB97M-V": -0.33}, {"member": "SiH2Cl2", "note": "1.1 per nm²; no bond to the surface; the search also met a lower product of a reaction, at -0.71 eV in r²SCAN+rVV10; its class is unchecked against measurements", "r²SCAN+rVV10": -0.5, "rev-vdW-DF2": -0.41, "RPBE-D3": -0.43, "HSE06-D3": -0.56, "ωB97M-V": -0.53}, {"member": "SiCl4", "note": "1.1 per nm²; no bond to the surface; its class is unchecked against measurements", "r²SCAN+rVV10": -0.47, "rev-vdW-DF2": -0.38, "RPBE-D3": -0.41, "HSE06-D3": -0.55, "ωB97M-V": -0.5}], "agreement": {"margin": 0.05, "all methods": {"on_each_member's_sign": {"agree": 3, "disagree": 0}, "on_each_pair's_order": {"agree": 2, "disagree": 0, "too_close_to_tell": 1}}, "rev-vdW-DF2 against r²SCAN+rVV10": {"on_each_member's_sign": {"agree": 3, "disagree": 0}, "on_each_pair's_order": {"agree": 2, "disagree": 0, "too_close_to_tell": 1}, "mean_difference": 0.07, "mean_absolute_difference_as_percent_of_the_mean_size": 16.5, "mean_absolute_difference_in_changes_between_members_as_percent_of_their_mean_size": 30.0}, "RPBE-D3 against r²SCAN+rVV10": {"on_each_member's_sign": {"agree": 3, "disagree": 0}, "on_each_pair's_order": {"agree": 2, "disagree": 0, "too_close_to_tell": 1}, "mean_difference": 0.05, "mean_absolute_difference_as_percent_of_the_mean_size": 11.8, "mean_absolute_difference_in_changes_between_members_as_percent_of_their_mean_size": 25.0}, "HSE06-D3 against r²SCAN+rVV10": {"on_each_member's_sign": {"agree": 3, "disagree": 0}, "on_each_pair's_order": {"agree": 2, "disagree": 0, "too_close_to_tell": 1}, "mean_difference": -0.0633, "mean_absolute_difference_as_percent_of_the_mean_size": 15.0, "mean_absolute_difference_in_changes_between_members_as_percent_of_their_mean_size": 15.0}, "ωB97M-V against r²SCAN+rVV10": {"on_each_member's_sign": {"agree": 3, "disagree": 0}, "on_each_pair's_order": {"agree": 2, "disagree": 0, "too_close_to_tell": 1}, "mean_difference": -0.03, "mean_absolute_difference_as_percent_of_the_mean_size": 7.1, "mean_absolute_difference_in_changes_between_members_as_percent_of_their_mean_size": 0.0}}}]}